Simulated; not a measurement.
{"material": "Pm-3m SrZrO₃(100) on P2₁/c TlAsS₂(001)", "family": "junctions of semiconductors and insulators", "design": {"substrate": "TlAsS2", "film": "SrZrO3 Pm-3m", "fit": 1}, "method": "One abrupt interface between two stoichiometric slabs in vacuum, at 0 K, with the film strained to the substrate. Indices are on the axes of each space group's standard setting. Each crystal was relaxed beforehand in r²SCAN+rVV10 in VASP. The learned potential PET-MAD ranked its faces and endings, and with D3 chose the arrangement, and but for magnetic metals and some other magnets set the film's thinning and inner displacements and each slab's far face, which DFT holds as they are. r²SCAN+rVV10 in our DFT code (PAW, 480 eV, dipole correction) relaxed up to 6 Å on each side of the interface, and the same atoms of each slab alone, for up to three pairs of endings. The values are those of the pair with the highest work of separation less the cost of its two cuts, which is the potential's less what the bare slabs gain in DFT. Band edges are those of the unstrained bulk crystals in HSE06, plus any spin–orbit shift from r²SCAN in VASP, lined up by the atoms' potentials in each slab's middle, and followed to the interface along any field there.", "check_against_measurements": {"summary": "The valence offsets were compared with published measurements on 103 pairs, whatever face was measured, and the conduction offsets on 40, many of them derived from measured gaps. They were 0.91 and 0.93 eV off (root mean square). Half of the valence offsets were within 0.38 eV, but 19 missed by over 1 eV, and the worst by 3.9 eV. Sorted afterwards, those with a face that is said to be made neutral by a partly filled plane, or with a warning of a field, did no better than predicting no change, and those with a gap of over 6 eV were about 1.2 eV off. The work and the dipole are unchecked. About a fifth of the library was added after this comparison: most of its magnets, ordered alloys and semimetals, every crystal of over 24 atoms, and those with Pr, Nd or a noble gas.", "properties": {"valence offset": {"bar": "missed, with a mean error in a change of 0.92 eV, against a bar of 0.35 and 1.76 for predicting no change", "least_change_taken_as_resolved": "0.95 eV"}, "conduction offset": {"bar": "missed, with a mean error in a change of 0.70 eV, against a bar of 0.35 and 1.42 for predicting no change", "least_change_taken_as_resolved": "0.95 eV"}}}, "warnings": ["Only those faces of TlAsS₂ that have small cells were tried, so it may have one of lower energy.", "Nothing tests how far the two crystals would react in time, or whether this interface could be grown. Other faces, endings or oxygen contents can give very different values."], "substrate": {"formula": "TlAsS2", "space_group": "P2_1/c", "lattice_lengths_A": [6.108, 11.357, 12.302], "face": "(001)", "cells_in_the_ending": 1, "outer_planes_before_relaxing": "Tl, TlS at 0.7 Å, AsS at 1.1 Å, S₂ at 1.5 Å", "on_the_relaxed_bare_face": "each element's outermost atom lies at a depth of 0.0 Å for Tl, 0.7 Å for S and 0.9 Å for As", "hse06_gap_eV": 2.16, "r2scan_rvv10_gap_without_spin_orbit_coupling_eV": 1.78, "spin_orbit_coupling_included": true, "bare_ionisation_energy_eV": 5.24, "bare_electron_affinity_eV": 3.09}, "film": {"formula": "SrZrO3", "space_group": "Pm-3m", "lattice_lengths_A": [4.14, 4.14, 4.14], "face": "(100)", "cells_in_the_ending": 1, "outer_planes_before_relaxing": "ZrO₂, SrO at 2.1 Å", "on_the_relaxed_bare_face": "each element's outermost atom lies at a depth of 0.0 Å for O, 0.2 Å for Zr and 2.0 Å for Sr", "note": "The lattice lengths are the unstrained crystal's, and the bare levels the strained film's.", "hse06_gap_eV": 4.85, "r2scan_rvv10_gap_without_spin_orbit_coupling_eV": 3.9, "spin_orbit_coupling_included": true, "bare_ionisation_energy_eV": 5.96, "bare_electron_affinity_eV": 1.11}, "fit": "4 cells of SrZrO₃(100) on 1 of TlAsS₂(001), with [011] along [100], in 69.4 Å² and 164 atoms; the film is strained by +4.3% and −3.0% in the plane and +0.0% along its normal", "values": {"valence_offset_eV": -0.89, "conduction_offset_eV": 1.81, "work_of_separation_J_per_m2": 0.84, "shortest_distance_across_A": 2.67, "interface_dipole_eV": -0.16, "alignment": "straddling (type I), with the lower conduction edge in TlAsS₂ and the higher valence edge in TlAsS₂"}, "standard_errors": {}, "definitions": {"valence_offset_eV": "The film's valence edge less the substrate's.", "conduction_offset_eV": "The film's conduction edge less the substrate's.", "work_of_separation_J_per_m2": "The energy to part the interface into two relaxed slabs, with the film still strained.", "shortest_distance_across_A": "The shortest distance between an atom of the substrate and one of the film.", "interface_dipole_eV": "How far joining raises the film's levels against the substrate's, from where a common vacuum level puts them."}, "search": ["the learned potential PET-MAD, with D3's dispersion, relaxed 32 placings of 2 pairs of endings, and has a work of separation of 0.89 J/m² for this one", "TlAsS₂ ends, before relaxing and in one cell of its face, in Tl, TlS at 0.7 Å, AsS at 1.1 Å, S₂ at 1.5 Å", "SrZrO₃ ends, before relaxing and in one cell of its face, in ZrO₂, SrO at 2.1 Å"], "other_endings": ["in the same DFT with SrZrO₃ ending in SrO, ZrO₂ at 2.1 Å, which ranks 0.13 J/m² behind: valence offset −2.02 eV, conduction offset +0.67 eV, dipole −2.15 eV and work of separation 0.68 J/m², with a bare ionisation energy of 5.11 eV for SrZrO₃ and O–As nearest across (its joined cell's furthest atom, of Tl, moved 0.97 Å)"], "bonding": "shortest distance across 2.67 Å (O–Tl, the film's atom first); contacts within 1.17 times their covalent radii and 0.7 Å of both atoms' shortest: Zr–S 5.8 per nm² at 2.77–3.07 Å, Zr–Tl 1.4 per nm² at 3.49 Å", "structure": {"cell_A": [[6.108, 0.0, 0.0], [0.0, 11.357, 0.0], [0.0, 0.0, 56.0]], "symbols": "Tl Tl S As S S S As As S S S As S Tl Tl Tl Tl S As S S S As As S S S As S Tl Tl Tl Tl S As S S S As As S S S As S Tl Tl Tl Tl S As S S S As As S S S As S Tl Tl Sr O Zr O O Sr O Zr O O Sr O Zr O O Sr O Zr O O Sr O Zr O O Sr O Zr O O Sr O Zr O O Sr O Zr O O Sr O Zr O O Sr O Zr O O Sr O Zr O O Sr O Zr O O Sr O Zr O O Sr O Zr O O Sr O Zr O O Sr O Zr O O Sr O Zr O O Sr O Zr O O Sr O Zr O O Sr O Zr O O", "substrate_atoms": 64, "positions_from_the_learned_potential_A": [[5.2, 9.48, 6.6], [1.96, 6.41, 7.0], [2.05, 9.42, 7.35], [3.11, 1.17, 7.55], [5.28, 0.84, 7.63], [3.02, 3.43, 7.94], [5.03, 6.23, 7.97], [5.27, 3.9, 8.15], [2.3, 9.61, 9.51], [2.51, 0.56, 9.73], [4.56, 9.1, 9.75], [2.26, 6.43, 10.0], [4.42, 6.8, 10.12], [5.53, 3.76, 10.32], [5.59, 0.82, 10.63], [2.36, 3.65, 11.18], [0.73, 7.81, 12.49], [3.48, 10.73, 13.07], [3.66, 7.8, 13.34], [4.82, 4.69, 13.48], [0.87, 5.04, 13.65], [4.65, 2.41, 13.86], [0.46, 10.92, 14.05], [0.77, 1.88, 14.2], [3.86, 7.56, 15.49], [4.17, 5.25, 15.65], [6.09, 8.09, 15.84], [3.76, 10.72, 16.04], [5.92, 10.36, 16.21], [0.97, 2.12, 16.36], [1.15, 5.05, 16.63], [3.9, 2.13, 17.2], [2.24, 9.23, 18.45], [5.0, 6.3, 19.03], [5.18, 9.23, 19.3], [0.23, 0.99, 19.44], [2.39, 0.64, 19.61], [0.06, 3.27, 19.82], [1.98, 6.11, 20.01], [2.29, 3.8, 20.16], [5.38, 9.48, 21.46], [5.69, 0.43, 21.61], [1.5, 8.95, 21.8], [5.27, 6.32, 22.0], [1.33, 6.67, 22.17], [2.49, 3.55, 22.32], [2.67, 0.62, 22.59], [5.42, 3.55, 23.16], [3.89, 7.62, 24.56], [0.54, 10.47, 25.01], [0.79, 7.63, 25.62], [1.65, 4.52, 25.63], [3.79, 4.83, 25.63], [1.52, 2.22, 25.72], [3.55, 10.71, 25.97], [3.76, 1.68, 26.01], [0.99, 7.47, 27.79], [0.98, 5.16, 27.94], [3.34, 7.94, 28.03], [0.98, 10.51, 28.16], [3.19, 10.26, 28.22], [4.12, 1.92, 28.15], [4.04, 4.92, 28.75], [0.93, 2.09, 28.84], [4.2, 10.66, 49.16], [0.58, 10.45, 49.4], [0.86, 10.59, 47.38], [5.28, 9.23, 47.31], [5.33, 0.61, 47.34], [4.16, 10.59, 45.23], [0.68, 10.53, 45.28], [0.83, 10.56, 43.22], [5.41, 9.14, 43.22], [5.41, 0.62, 43.22], [3.88, 10.56, 41.15], [0.83, 10.56, 41.15], [0.83, 10.56, 39.08], [5.41, 9.14, 39.08], [5.41, 0.62, 39.08], [3.88, 10.56, 37.01], [0.83, 10.56, 37.01], [0.82, 10.54, 34.95], [5.73, 8.81, 35.06], [5.08, 0.3, 34.98], [3.92, 10.52, 32.81], [0.63, 10.45, 32.92], [0.79, 10.53, 30.91], [5.34, 9.19, 30.87], [5.49, 0.69, 31.0], [4.2, 4.98, 49.16], [0.58, 4.77, 49.4], [0.86, 4.91, 47.38], [5.28, 3.55, 47.31], [5.33, 6.29, 47.34], [4.16, 4.91, 45.23], [0.68, 4.85, 45.28], [0.83, 4.88, 43.22], [5.41, 3.46, 43.22], [5.41, 6.3, 43.22], [3.88, 4.88, 41.15], [0.83, 4.88, 41.15], [0.83, 4.88, 39.08], [5.41, 3.46, 39.08], [5.41, 6.3, 39.08], [3.88, 4.88, 37.01], [0.83, 4.88, 37.01], [0.82, 4.87, 34.96], [5.74, 3.13, 35.07], [5.08, 5.97, 35.0], [3.95, 4.9, 32.81], [0.6, 4.76, 32.89], [0.84, 4.9, 30.92], [5.38, 3.51, 30.73], [5.44, 6.35, 30.91], [1.14, 2.14, 49.16], [3.64, 1.93, 49.4], [3.91, 2.08, 47.38], [2.23, 0.71, 47.31], [2.28, 3.45, 47.34], [1.11, 2.08, 45.23], [3.74, 2.01, 45.28], [3.88, 2.04, 43.22], [2.36, 0.62, 43.22], [2.36, 3.46, 43.22], [0.83, 2.04, 41.15], [3.88, 2.04, 41.15], [3.88, 2.04, 39.08], [2.36, 0.62, 39.08], [2.36, 3.46, 39.08], [0.83, 2.04, 37.01], [3.88, 2.04, 37.01], [3.89, 2.05, 34.96], [2.05, 0.93, 34.87], [2.66, 3.78, 34.94], [0.74, 2.04, 32.84], [4.13, 2.2, 32.91], [3.88, 2.02, 30.94], [2.39, 0.6, 31.17], [2.35, 3.45, 31.03], [1.14, 7.82, 49.16], [3.64, 7.61, 49.4], [3.91, 7.75, 47.38], [2.23, 6.39, 47.31], [2.28, 9.13, 47.34], [1.11, 7.75, 45.23], [3.74, 7.69, 45.28], [3.88, 7.72, 43.22], [2.36, 6.3, 43.22], [2.36, 9.14, 43.22], [0.83, 7.72, 41.15], [3.88, 7.72, 41.15], [3.88, 7.72, 39.08], [2.36, 6.3, 39.08], [2.36, 9.14, 39.08], [0.83, 7.72, 37.01], [3.88, 7.72, 37.01], [3.89, 7.72, 34.95], [2.04, 6.6, 34.88], [2.67, 9.45, 34.94], [0.74, 7.75, 32.8], [4.1, 7.77, 32.9], [3.87, 7.75, 30.9], [2.38, 6.28, 31.16], [2.32, 9.13, 31.12]], "relaxed_positions_A": [[5.2, 9.48, 6.6], [1.96, 6.41, 7.0], [2.05, 9.42, 7.35], [3.11, 1.17, 7.55], [5.28, 0.84, 7.63], [3.02, 3.43, 7.94], [5.03, 6.23, 7.97], [5.27, 3.9, 8.15], [2.3, 9.61, 9.51], [2.51, 0.56, 9.73], [4.56, 9.1, 9.75], [2.26, 6.43, 10.0], [4.42, 6.8, 10.12], [5.53, 3.76, 10.32], [5.59, 0.82, 10.63], [2.36, 3.65, 11.18], [0.73, 7.81, 12.49], [3.48, 10.73, 13.07], [3.66, 7.8, 13.34], [4.82, 4.69, 13.48], [0.87, 5.04, 13.65], [4.65, 2.41, 13.86], [0.46, 10.92, 14.05], [0.77, 1.88, 14.2], [3.86, 7.56, 15.49], [4.17, 5.25, 15.65], [6.09, 8.09, 15.84], [3.76, 10.72, 16.04], [5.92, 10.36, 16.21], [0.97, 2.12, 16.36], [1.15, 5.05, 16.63], [3.9, 2.13, 17.2], [2.24, 9.23, 18.45], [5.0, 6.3, 19.03], [5.18, 9.23, 19.3], [0.23, 0.99, 19.44], [2.39, 0.64, 19.61], [0.06, 3.27, 19.82], [1.98, 6.11, 20.01], [2.29, 3.8, 20.16], [5.38, 9.48, 21.46], [5.69, 0.43, 21.61], [1.5, 8.95, 21.8], [5.27, 6.32, 22.0], [1.33, 6.67, 22.17], [2.49, 3.55, 22.32], [2.67, 0.62, 22.59], [5.42, 3.55, 23.16], [3.86, 7.62, 24.56], [0.47, 10.51, 25.0], [0.76, 7.67, 25.53], [1.66, 4.56, 25.57], [3.81, 4.85, 25.57], [1.5, 2.25, 25.69], [3.5, 10.71, 25.89], [3.74, 1.69, 25.95], [0.95, 7.49, 27.72], [1.01, 5.17, 27.85], [3.31, 7.95, 27.97], [0.92, 10.48, 28.1], [3.14, 10.27, 28.15], [4.17, 1.95, 28.06], [4.07, 4.91, 28.77], [0.95, 2.09, 28.87], [4.2, 10.66, 49.13], [0.59, 10.45, 49.37], [0.86, 10.59, 47.35], [5.29, 9.23, 47.28], [5.33, 0.61, 47.31], [4.16, 10.59, 45.2], [0.69, 10.53, 45.25], [0.83, 10.56, 43.19], [5.41, 9.14, 43.19], [5.41, 0.62, 43.19], [3.89, 10.56, 41.12], [0.83, 10.56, 41.12], [0.83, 10.56, 39.05], [5.41, 9.14, 39.05], [5.41, 0.62, 39.05], [3.89, 10.56, 36.98], [0.83, 10.56, 36.98], [0.82, 10.55, 34.93], [5.73, 8.82, 35.01], [5.1, 0.31, 34.95], [3.94, 10.52, 32.79], [0.63, 10.47, 32.88], [0.8, 10.52, 30.87], [5.33, 9.22, 30.85], [5.52, 0.72, 30.94], [4.2, 4.98, 49.13], [0.59, 4.77, 49.37], [0.86, 4.91, 47.35], [5.29, 3.55, 47.28], [5.33, 6.29, 47.31], [4.16, 4.91, 45.2], [0.69, 4.85, 45.25], [0.83, 4.88, 43.19], [5.41, 3.46, 43.19], [5.41, 6.3, 43.19], [3.89, 4.88, 41.12], [0.83, 4.88, 41.12], [0.83, 4.88, 39.05], [5.41, 3.46, 39.05], [5.41, 6.3, 39.05], [3.89, 4.88, 36.98], [0.83, 4.88, 36.98], [0.82, 4.87, 34.94], [5.74, 3.14, 35.03], [5.1, 5.98, 34.96], [3.95, 4.9, 32.8], [0.59, 4.77, 32.85], [0.85, 4.92, 30.9], [5.39, 3.53, 30.64], [5.46, 6.36, 30.83], [1.14, 2.14, 49.13], [3.64, 1.93, 49.37], [3.92, 2.07, 47.35], [2.23, 0.71, 47.28], [2.28, 3.45, 47.31], [1.11, 2.07, 45.2], [3.74, 2.01, 45.25], [3.89, 2.04, 43.19], [2.36, 0.62, 43.19], [2.36, 3.46, 43.19], [0.83, 2.04, 41.12], [3.89, 2.04, 41.12], [3.89, 2.04, 39.05], [2.36, 0.62, 39.05], [2.36, 3.46, 39.05], [0.83, 2.04, 36.98], [3.89, 2.04, 36.98], [3.9, 2.04, 34.94], [2.07, 0.92, 34.84], [2.65, 3.77, 34.89], [0.76, 2.03, 32.82], [4.13, 2.2, 32.86], [3.9, 2.01, 30.91], [2.41, 0.6, 31.1], [2.36, 3.46, 30.97], [1.14, 7.82, 49.13], [3.64, 7.61, 49.37], [3.92, 7.75, 47.35], [2.23, 6.39, 47.28], [2.28, 9.13, 47.31], [1.11, 7.75, 45.2], [3.74, 7.69, 45.25], [3.89, 7.72, 43.19], [2.36, 6.3, 43.19], [2.36, 9.14, 43.19], [0.83, 7.72, 41.12], [3.89, 7.72, 41.12], [3.89, 7.72, 39.05], [2.36, 6.3, 39.05], [2.36, 9.14, 39.05], [0.83, 7.72, 36.98], [3.89, 7.72, 36.98], [3.89, 7.72, 34.93], [2.06, 6.59, 34.84], [2.66, 9.44, 34.89], [0.75, 7.75, 32.78], [4.1, 7.76, 32.86], [3.88, 7.76, 30.86], [2.4, 6.28, 31.11], [2.32, 9.12, 31.07]], "largest_force_eV_per_A": 0.036}, "notes_on_the_results": {"warnings": ["In the slab of SrZrO₃, the elements' potentials have shifted from the bulk's by amounts that differ by 0.27 eV, and their mean places its edges."]}, "run_times": ["structure search with the learned potential PET-MAD and D3 (164 atoms): 539 s on 16 vCPUs (AMD EPYC).", "r²SCAN+rVV10 potentials and edges of a bulk crystal in our DFT code, 2 runs (5 to 32 atoms): 4 to 12 s each on 16 vCPUs (AMD EPYC).", "HSE06 band edges of a bulk crystal in our DFT code (32 atoms): 22 s on 60 vCPUs (AMD EPYC).", "HSE06 band edges of a bulk crystal in our DFT code (5 atoms): 7 s on 16 vCPUs (AMD EPYC).", "r²SCAN+rVV10 relaxation of a slab in our DFT code, 5 runs (64 to 164 atoms): 75 to 1,404 s each on 16 vCPUs (Intel Xeon).", "r²SCAN+rVV10 single point of a slab in our DFT code, 5 runs (64 to 164 atoms): 38 to 273 s each on 16 vCPUs (Intel Xeon)."]}